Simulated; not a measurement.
{"formula": "Pd4Pt2Zn", "space_group": "C2/m", "property": "Bader charges", "method": {"name": "r²SCAN, with Bader's analysis of the density", "program": "our DFT code", "known_error": "In our tests on over 100 crystals, our DFT code's and VASP's mean charges of an element differed by 0.01 e in the median, and by about 0.3 e at most, in perchlorates, where our DFT code's match a calculation with all the electrons."}, "notes": ["Sites are numbered by element in the order of the structure's list, and are given only where an element's atoms differ by 0.05 e or more.", "A Bader charge is not an oxidation state: in a salt it's usually smaller, and in an alloy it also counts how the atoms share the space.", "Our own script averages the atoms' charges, and gives any maximum of the density on a bond between two like atoms of a non-metal or metalloid to those atoms.", "Electrons between the atoms, as in an electride, count as an atom's unless the density has a maximum there.", "The values leave out spin–orbit coupling."], "structure": {"cell": {"a": 8.675, "b": 3.876, "c": 6.219, "beta": 98.81}, "sites": [["Pd", "4i", 0.2863, 0, 0.8615], ["Pd", "4i", 0.4312, 0, 0.2829], ["Pt", "4i", 0.1433, 0, 0.4252], ["Zn", "2a", 0, 0, 0]], "relaxed_in": "r²SCAN", "starting_structure": "a guess, made by putting other elements into another crystal's structure, and relaxing or resizing it with learned potentials"}, "values": {"mean_charges_e": {"Pd": -0.05, "Pt": -0.21, "Zn": 0.63}, "charges_of_unlike_sites_e": {"Pd1": -0.09, "Pd2": -0.02}, "mean_basin_volumes_Å3": {"Pd": 14.8, "Pt": 16.6, "Zn": 10.8}}, "ground_state": {"method": "r²SCAN", "program": "our DFT code", "energy_above_hull_meV_per_atom": 9, "magnetic_order": "none"}, "run_times": {"this_property": ["Our DFT code, r²SCAN single point with Bader charges (7 atoms, 864 k-points): 49 s on 4 vCPUs (AMD EPYC)."]}}